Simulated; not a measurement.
{"formula": "Y2Ru3Pt", "space_group": "R-3m", "property": "orbital make-up of the electronic states", "method": {"name": "r²SCAN, with Löwdin's projections of the states", "program": "our DFT code", "known_error": "In our tests on 61 crystals, our DFT code and VASP agreed within 0.05 eV on a centre and 1 point on a share nine times in ten, but another choice of orbitals often changes a share by 10 to 60% of itself, and typically moves a centre by 0.1 eV, or by 0.3 for an early metal's d and 0.7 for a metal's p."}, "notes": ["Our DFT code projects the states on free atoms' orbitals, made orthogonal by Löwdin's method, and our own script averages over energy, so counts and shares are approximate.", "A shell's centre is the mean energy of the middle 80% of its filled states, over all its element's atoms, and its marks are the means around their 10% and 90% points. Its count includes its share of the bonds, so a formally empty shell has one too.", "Energies are from the Fermi level, and states are counted down to −12 eV, or −17 for Y 4d. A shell may have gaps between its marks, so its centre is a mean and needn't be a level. Weight in a distant band can pull a mark far out, and the centre too.", "Densities of states are of both spins, and are converged to about 5%, except beside narrow peaks and in dips. Those at the Fermi level are averaged over about 0.1 eV, so beside a steep edge they take in its tail.", "The rest of the states lies in shells that aren't named, such as most elements' outer s, or in no orbital, as between the atoms. Most metals' empty p shells aren't projected on, so their neighbours' counts and shares take in part of that weight.", "The d shell of Y is wide enough to take in part of the neighbours' states, so its weight in the filled states and at the Fermi level can be too high.", "These states are calculated without spin–orbit coupling, which would split Pt 5d."], "values": {"filled_shells": {"Y 4d": {"electrons_per_atom": 2.0, "centre_eV": -2.58, "lower_mark_eV": -4.8, "upper_mark_eV": -0.7}, "Ru 4d": {"electrons_per_atom": 7.3, "centre_eV": -2.55, "lower_mark_eV": -4.7, "upper_mark_eV": -0.6}, "Pt 5d": {"electrons_per_atom": 8.9, "centre_eV": -3.92, "lower_mark_eV": -5.1, "upper_mark_eV": -1.5}}, "states_at_the_fermi_level_per_eV_per_atom": 0.52, "mean_states_per_eV_per_atom_in_ranges_from_the_fermi_level": {"−1.5 to 0 eV": 0.92, "−0.3 to 0 eV": 0.6, "0 to 0.3 eV": 0.85, "0 to 1.5 eV": 0.83}, "shares_at_the_fermi_level_percent": {"Ru 4d": 76, "Y 4d": 13, "Pt 5d": 4, "the rest": 7}, "states_at_the_fermi_level_per_eV_per_atom_of_its_element": {"Y 4d": 0.19, "Ru 4d": 0.79, "Pt 5d": 0.11}}, "structure": {"cell": {"a": 5.225, "c": 13.599}, "sites": [["Y", "6c", 0, 0, 0.3796], ["Ru", "9d", 0.5, 0, 0.5], ["Pt", "3a", 0, 0, 0]], "relaxed_in": "r²SCAN", "starting_structure": "a guess, made by putting other elements into another crystal's structure, and relaxing or resizing it with learned potentials"}, "ground_state": {"method": "r²SCAN", "program": "our DFT code", "energy_above_hull_meV_per_atom": 43, "magnetic_order": "none"}, "notes_on_the_results": {"notes": ["Within 1.5 eV of the Fermi level the density of states, per eV and atom and averaged over about 0.1 eV, is highest (1.33) at −0.75 eV. Within 1.5 eV of the Fermi level it is lowest (0.50) at −0.05 eV."]}, "run_times": {"this_property": ["Our DFT code, r²SCAN single point with density of states (6 atoms, 8×8×8 k-mesh, 15×15×15 k-mesh for the density of states): 13 s on 16 vCPUs (AMD EPYC)."]}}